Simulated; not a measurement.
{"formula": "Ba3SrIrO6", "space_group": "R-3c", "property": "magnetic ordering temperature, exchange couplings and magnons", "method": {"name": "r²SCAN fit to collinear orders' energies, with a classical Monte Carlo", "program": "The DFT code and UppASD 6.0.2", "known_error": "On insulators in our tests, it came within a quarter of the measured ordering temperature for 8 of 17, and was mostly too high."}, "notes": ["Those differ slightly, which adds to the error of any difference between the runs, and can by itself fail a check.", "These values belong to the calculated collinear order, which may well not be the real one, and another order would have others.", "The couplings are from the energies of collinear orders, with the relaxed crystal held. 10 runs were made, in cells of up to 44 atoms. The k-meshes have 24 to 54 points. The order's distortion, which is averaged out of the structure, is left out of these runs too. It lowers the calculated order, so the model can understate that order's stability and its ordering temperature.", "The Curie–Weiss temperature is much rougher than an ordering temperature, and can have the wrong sign where couplings compete.", "With the same couplings, quantum spins S would have mean-field and Curie–Weiss temperatures (S + 1)/S times as large as these classical ones.", "The values leave out spin–orbit coupling.", "The remaining notes are on the crystal's structure and ground state.", "The magnetic orders were compared without spin–orbit coupling, which is strong on Ir, and can change which is lowest.", "r²SCAN can choose the wrong magnetic order, or give one to a crystal that really has none."], "caution": "Some of these results are doubtful; see the notes after them.", "structure": {"cell": {"a": 10.271, "c": 12.127}, "sites": [["Ba", "18e", 0.3638, 0, 0.25], ["Sr", "6a", 0, 0, 0.25], ["Ir", "6b", 0, 0, 0], ["O", "36f", 0.0198, 0.1721, 0.4]], "relaxed_in": "r²SCAN", "starting_structure": "a guess, made by putting other elements into another crystal's structure, and relaxing or resizing it with learned potentials"}, "values": {"curie_temperature_K": null}, "ground_state": {"method": "r²SCAN", "program": "dft", "energy_above_hull_meV_per_atom": 0, "magnetic_order": "ferromagnetic", "kind_of_order_is_decided_in_this_method": false}, "notes_on_the_results": {"notes": ["The fit is too poor for any of the figures below to be given as a value. Such a misfit comes from couplings of more than two spins, from orbitals that are filled differently in different orders, or from longer couplings than could be fitted.", "They are fitted to E = −Σ J e·e over pairs of unit vectors, so a positive J favours parallel spins. There are 3 couplings, out to 7.2 Å, which take in those of longer bonds. Of the couplings, 2 are too small to tell from none, and taken as none. The fit misses the energies by 6.3 meV per spin, where those energies span 35 meV per spin. The spins are Ir 1.0 μB, by the orders' net moments.", "The chief couplings in meV, each with the first atom's number of such neighbours: Ir–Ir +4.28 (6 at 6.26 Å).", "All of one atom's couplings add up to: Ir +25.7 meV.", "In the model this order is stable against every small turn, so no spiral, canting or other order lies lower.", "In a classical Monte Carlo (UppASD) it orders at 72 K, against 99 K in mean field. The Curie–Weiss temperature is +99 K.", "Magnons, by UppASD's linear spin-wave theory without anisotropy: their band is 103 meV wide, and the stiffness D of ħω = Dq² is 277 meV Å², the geometric mean of three principal values that run from 100 to 450. That is an exchange stiffness A of 0.60 pJ/m.", "The remaining notes are on the crystal's structure and ground state.", "The magnetic order is undecided, since the lowest states are too close to rank with confidence.", "A distortion to a lower symmetry strains the crystal by up to 0.7% and shifts atoms by up to 0.04 Å, which is averaged out in the structure that is given.", "Without a U, the gap in r²SCAN of a compound with moments on an open d shell can be several times too narrow."]}, "run_times": {"this_property": ["r²SCAN single point, 8 runs (spin-polarised): from 15 s (44 atoms, 3×3×3 k-mesh) to 43 s (44 atoms, 30 k-points) on 16 vCPUs (AMD EPYC), summing to 3.4 min.", "r²SCAN single point (22 atoms, 54 k-points, spin-polarised): 26 s on 4 vCPUs (AMD EPYC).", "r²SCAN single point (44 atoms, 3×3×3 k-mesh, spin-polarised): 50 s on 16 vCPUs (AMD EPYC).", "UppASD, classical Heisenberg Monte Carlo temperature scan with the model's ground state and spin waves (2 spins and 6 couplings per cell, supercells of some thousands of spins): 24 s on 16 vCPUs (Intel Xeon).", "Together these used 76 vCPU-minutes."]}}